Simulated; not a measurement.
{"material": "amorphous Si₅₉Al₄₁ oxynitride with 40% N", "family": "silicate, aluminate and oxynitride glasses", "design": {"Al": 41, "Mg": 0, "Sr": 0, "La": 0, "Y": 0, "Sc": 0, "Ta": 0, "Ti": 0, "nitrogen": 40}, "nominal_atomic_percent": {"Si": 23.64, "Al": 16.43, "O": 35.96, "N": 23.97}, "method": "One small cell of this glass, which a learned potential quenched from the melt. r²SCAN in the DFT code relaxed the atoms without spin, in a cell whose volume the potential had set, and HSE06 was run on the result. A gap lies between a cell's highest filled and lowest empty levels at Γ, so tail and defect states count. The formation energy is from the elements' crystals and O₂ and N₂ molecules, with no correction. The quench is many orders of magnitude faster than any real melt's, and the glass has no hydrogen or pores, so a deposited film may be denser or lighter. This composition may crystallise, unmix or lose nitrogen when it is really melted.", "check_against_measurements": "None of these values has been checked against measurements.", "atoms_in_the_cell": {"Al": 13, "N": 19, "O": 29, "Si": 19}, "shows_crystalline_order": false, "formation_energy_ev_per_atom": -2.159, "r2scan_gap_ev": 3.34, "hse06_gap_ev": 4.228, "relaxation": {"converged": true, "steps": 5, "energy_change_ev": -0.086, "largest_force_left_ev_per_angstrom": 0.06}, "structure_from_the_learned_potential": {"cubic_cell_side_angstrom": 9.88, "positions_angstrom": {"Al": [[2.118, 5.354, 1.502], [4.952, 5.171, 0.533], [5.836, 0.845, 5.775], [2.877, 2.797, 1.883], [2.759, 3.716, 8.719], [9.541, 5.037, 9.618], [0.482, 0.132, 2.712], [7.662, 0.021, 1.317], [6.184, 5.288, 5.658], [7.279, 2.93, 0.445], [7.726, 7.744, 9.014], [8.361, 2.009, 3.549], [0.157, 1.846, 0.616]], "N": [[4.812, 7.812, 4.181], [3.279, 4.211, 0.601], [9.275, 3.366, 4.443], [7.501, 5.769, 4.464], [9.586, 5.294, 6.371], [9.016, 1.145, 1.98], [8.542, 8.429, 0.563], [6.873, 9.33, 5.176], [0.544, 5.911, 3.991], [6.089, 8.608, 8.655], [8.258, 6.007, 8.754], [6.265, 4.187, 9.474], [0.597, 8.193, 2.555], [1.882, 1.241, 1.409], [4.544, 5.105, 4.839], [6.158, 0.209, 2.537], [5.579, 5.77, 2.259], [5.928, 6.167, 7.269], [2.875, 6.403, 2.773]], "O": [[9.184, 7.825, 5.373], [3.618, 8.211, 7.052], [1.388, 0.091, 6.989], [2.217, 8.247, 4.737], [8.451, 6.024, 1.877], [4.304, 2.374, 2.769], [6.951, 2.778, 2.209], [4.352, 6.555, 9.376], [7.348, 4.077, 6.722], [1.049, 7.398, 7.788], [6.5, 2.024, 4.494], [2.397, 5.871, 6.341], [2.365, 9.165, 9.257], [3.604, 3.825, 7.192], [4.4, 0.726, 9.754], [5.795, 1.191, 7.462], [9.783, 0.932, 9.072], [7.203, 7.852, 2.92], [1.185, 4.77, 8.505], [2.111, 3.734, 4.928], [0.673, 6.16, 0.761], [8.715, 0.018, 6.911], [1.46, 3.869, 2.458], [2.31, 2.045, 8.878], [4.22, 0.26, 5.302], [9.336, 0.443, 4.353], [9.076, 3.392, 0.266], [6.953, 1.133, 9.859], [9.635, 2.492, 6.977]], "Si": [[5.766, 0.433, 8.871], [7.132, 6.206, 2.836], [3.244, 4.565, 5.798], [6.938, 5.08, 8.19], [0.848, 4.203, 3.987], [3.734, 8.618, 5.242], [0.032, 0.95, 7.498], [9.064, 6.251, 5.003], [1.597, 7.227, 3.563], [2.045, 8.682, 7.757], [6.172, 8.822, 3.715], [5.037, 7.336, 8.138], [5.788, 1.829, 2.955], [9.461, 7.334, 1.466], [2.756, 0.783, 9.816], [8.527, 9.305, 5.404], [4.42, 6.213, 3.483], [1.058, 5.855, 7.235], [8.952, 3.705, 6.129]]}}, "structure_relaxed_by_dft": {"cubic_cell_side_angstrom": 9.88, "positions_angstrom": {"Al": [[2.115, 5.355, 1.498], [4.953, 5.181, 0.534], [5.819, 0.843, 5.792], [2.872, 2.796, 1.892], [2.794, 3.709, 8.701], [9.541, 5.045, 9.601], [0.435, 0.114, 2.736], [7.639, 0.014, 1.341], [6.188, 5.308, 5.646], [7.262, 2.929, 0.447], [7.721, 7.741, 9.03], [8.336, 2.015, 3.549], [0.16, 1.842, 0.622]], "N": [[4.824, 7.792, 4.183], [3.275, 4.206, 0.606], [9.268, 3.356, 4.457], [7.506, 5.779, 4.459], [9.606, 5.295, 6.367], [9.011, 1.157, 1.987], [8.54, 8.438, 0.568], [6.857, 9.319, 5.2], [0.531, 5.915, 3.982], [6.087, 8.6, 8.648], [8.235, 6.005, 8.756], [6.25, 4.183, 9.472], [0.595, 8.189, 2.567], [1.878, 1.254, 1.39], [4.558, 5.079, 4.815], [6.157, 0.225, 2.558], [5.59, 5.788, 2.245], [5.912, 6.155, 7.261], [2.872, 6.383, 2.786]], "O": [[9.178, 7.828, 5.38], [3.623, 8.21, 7.039], [1.393, 0.094, 6.989], [2.232, 8.246, 4.727], [8.448, 6.029, 1.876], [4.287, 2.385, 2.791], [6.933, 2.779, 2.213], [4.345, 6.556, 9.366], [7.355, 4.073, 6.727], [1.083, 7.404, 7.766], [6.476, 2.028, 4.506], [2.422, 5.868, 6.326], [2.376, 9.174, 9.245], [3.634, 3.82, 7.172], [4.408, 0.73, 9.767], [5.781, 1.206, 7.476], [9.813, 0.918, 9.078], [7.227, 7.873, 2.925], [1.2, 4.774, 8.49], [2.11, 3.749, 4.929], [0.668, 6.167, 0.753], [8.716, 0.014, 6.932], [1.438, 3.863, 2.465], [2.344, 2.04, 8.846], [4.212, 0.258, 5.289], [9.316, 0.424, 4.356], [9.077, 3.391, 0.253], [6.966, 1.121, 9.854], [9.63, 2.488, 6.991]], "Si": [[5.768, 0.433, 8.877], [7.135, 6.229, 2.833], [3.266, 4.56, 5.788], [6.916, 5.074, 8.185], [0.84, 4.204, 4.002], [3.747, 8.609, 5.228], [0.04, 0.944, 7.506], [9.056, 6.255, 5.004], [1.599, 7.216, 3.566], [2.067, 8.694, 7.741], [6.176, 8.821, 3.718], [5.032, 7.328, 8.132], [5.772, 1.843, 2.97], [9.456, 7.336, 1.474], [2.766, 0.792, 9.798], [8.507, 9.304, 5.427], [4.429, 6.203, 3.472], [1.087, 5.857, 7.218], [8.958, 3.709, 6.14]]}}, "run_times": ["a learned potential's quench at 7 K/ps in LAMMPS, 4 melts to a run, 4 runs (397 to 402 atoms): 5,567 to 5,626 s each on 4 vCPUs (AMD EPYC).", "a learned potential's quench of 6 small cells in LAMMPS (80 atoms): 333 s on 4 vCPUs (AMD EPYC).", "r²SCAN relaxation, 6 runs (80 to 82 atoms): 13 to 34 s each on 16 vCPUs (AMD EPYC).", "r²SCAN single point, 6 runs (80 to 82 atoms): 6 to 8 s each on 16 vCPUs (AMD EPYC).", "HSE06 single point, 6 runs (80 to 82 atoms): 11 to 17 s each on 16 vCPUs (AMD EPYC)."]}